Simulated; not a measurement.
{"series": "Defects on a site of Al in θ-Al2O3, at the charge 0", "what_changes": "the guest", "about": "These values are gathered from the members' own records, and the series may have further members that aren't given here. A pair of members is compared in the methods that have both. The methods disagree on it if two put it in opposite orders, each by more than any stated margin, and it's otherwise too close to tell if one is within that margin. Signs are counted likewise. A percentage is null where the mean size is within the margin. Agreement between methods doesn't show that they're right.", "quantities": [{"quantity": "the relaxation volume, in Å³", "methods_and_checks": ["Plane-wave PAW DFT, from supercells' stresses, with each method on its own lattice. Against measurements, and as a share of their mean size, HSE06 missed the volumes of 12 dopants in Si, Ge, GaAs and diamond by 20% on average, the pressure shifts of 16 levels in Si, Ge, GaAs and InP by 19%, and the traceless dipoles of 6 defects in Si and diamond by 26%, with every clear sign right. Most of those levels' shifts are largely the band's own. No other host was checked, and so no oxide or nitride."], "members": [{"member": "Ga on a site of Al", "HSE06": 2.4, "DD-r²SCAN": 2.3, "r²SCAN": 2.3}, {"member": "Hf on a site of Al", "HSE06": 12.0, "DD-r²SCAN": 11.9, "r²SCAN": 11.8}, {"member": "Mg on a site of Al", "HSE06": 6.1, "DD-r²SCAN": 6.1, "HSEsol": 5.7}], "agreement": {"margin": 0.7, "all methods": {"on_each_member's_sign": {"agree": 3, "disagree": 0}, "on_each_pair's_order": {"agree": 3, "disagree": 0}}, "DD-r²SCAN against HSE06": {"on_each_member's_sign": {"agree": 3, "disagree": 0}, "on_each_pair's_order": {"agree": 3, "disagree": 0}, "mean_difference": -0.0667, "mean_absolute_difference_as_percent_of_the_mean_size": 1.0, "mean_absolute_difference_in_changes_between_members_as_percent_of_their_mean_size": 1.0}, "r²SCAN against HSE06": {"on_each_member's_sign": {"agree": 2, "disagree": 0}, "on_each_pair's_order": {"agree": 1, "disagree": 0}, "mean_difference": -0.15, "mean_absolute_difference_as_percent_of_the_mean_size": 2.1, "mean_absolute_difference_in_changes_between_members_as_percent_of_their_mean_size": 1.0}}}]}